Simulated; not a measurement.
{"formula": "SrEuCmNbO6", "space_group": "P-1", "property": "a calculation that gave no result", "of": {"calculation": "a calculation of field gradients", "settings": {"element": "Nb", "spin_orbit": false}}, "method": {"name": "a calculation of field gradients, for the crystal as relaxed in r²SCAN", "program": "dft"}, "notes": ["The remaining notes are on the crystal's structure and ground state.", "One compound that might be among its lowest competing phases, Eu₅Cm₁₁O₂₄ (structure by analogy, space group P1, with 40 atoms in its primitive cell), went uncalculated, so the energy above the hull may be too low.", "Nearly all the compounds of Cm from which the hull is built are copies of like elements' compounds, so a missing competing phase is likelier than usual.", "r²SCAN can make the volume of a compound of divalent Eu 5% too small.", "r²SCAN puts europium's filled 4f states too high, so the real gap may be much wider than r²SCAN's.", "r²SCAN can choose the wrong magnetic order, or give one to a crystal that really has none."], "caution": "The crystal's structure or ground state is in some doubt; see the notes after the results.", "structure": {"cell": {"a": 5.827, "b": 5.983, "c": 8.314, "alpha": 90.2, "beta": 90.37, "gamma": 89.98}, "sites": [["Sr", "2i", 0.0114, 0.5471, 0.7512], ["Eu", "2i", 0.484, 0.0505, 0.7502], ["Cm", "1a", 0, 0, 0], ["Cm", "1h", 0.5, 0.5, 0.5], ["Nb", "1b", 0, 0, 0.5], ["Nb", "1e", 0.5, 0.5, 0], ["O", "2i", 0.1044, 0.0318, 0.2707], ["O", "2i", 0.1841, 0.2741, 0.5565], ["O", "2i", 0.2228, 0.313, 0.9523], ["O", "2i", 0.2752, 0.8123, 0.5528], ["O", "2i", 0.3195, 0.778, 0.9427], ["O", "2i", 0.4042, 0.5391, 0.2298]], "relaxed_in": "r²SCAN", "starting_structure": "a guess, made by putting other elements into another crystal's structure, with its cell estimated from like compounds, by learned potentials and a fit to DFT's volumes"}, "ground_state": {"method": "r²SCAN", "program": "dft", "energy_above_hull_meV_per_atom": 10, "magnetic_order": "ferrimagnetic", "kind_of_order_is_decided_in_this_method": false}, "notes_on_the_results": {"notes": ["The electrons settled in another state when they were calculated again.", "The remaining notes are on the crystal's structure and ground state.", "The magnetic order is undecided, since the lowest states are too close to rank with confidence."]}, "run_times": {"this_calculation": ["r²SCAN single point with electric field gradients, 4 runs (20 atoms, 64 k-points, spin-polarised): 2.1 to 25 min each on 16 vCPUs, summing to 41 min."]}}